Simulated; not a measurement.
{"formula": "Fr2RbGaF6", "space_group": "Fm-3m", "property": "electric field gradients and quadrupole couplings", "method": {"name": "r²SCAN", "program": "dft", "known_error": "In our tests on 74 crystals, 83 quadrupole couplings of various elements lay typically 10% from the measured ones, and within 25% four times in five, though small ones can be far off."}, "notes": ["The gradients are for atoms at rest. Vzz is the tensor's principal value of largest size.", "The values leave out spin–orbit coupling.", "The remaining notes are on the crystal's structure and ground state.", "Nearly all the compounds of Fr from which the hull is built are copies of like elements' compounds, so a missing competing phase is likelier than usual.", "The gap of a halide in r²SCAN is typically 25 to 35% too narrow, by our tests."], "structure": {"cell": {"a": 9.241}, "sites": [["Fr", "8c", 0.25, 0.25, 0.25], ["Rb", "4a", 0, 0, 0], ["Ga", "4b", 0.5, 0.5, 0.5], ["F", "24e", 0.2937, 0, 0]], "relaxed_in": "r²SCAN", "starting_structure": "a guess, made by putting other elements into another crystal's structure, with its cell estimated from like compounds, by learned potentials and a fit to DFT's volumes"}, "values": {"sites": {"Fr": {"Vzz_1e21_V_per_m2": 0.0}, "Rb": {"Vzz_1e21_V_per_m2": 0.0}, "Ga": {"Vzz_1e21_V_per_m2": 0.0}, "F": {"Vzz_1e21_V_per_m2": 7.99, "asymmetry": 0.0, "Vzz_axis": "along ⟨100⟩ (towards a neighbouring Ga)"}}}, "ground_state": {"method": "r²SCAN", "program": "dft", "energy_above_hull_meV_per_atom": 0, "magnetic_order": "none"}, "notes_on_the_results": {"notes": ["Among the atoms of F, Vzz lies along 3 different directions.", "By Löwdin's projections, F's p orbital along the axis of Vzz holds 1.83 electrons, and the two across it 1.95 each on average. These counts move charge from anions to cations, so they compare only between sites with like neighbours, and to about 0.03 electron. In our tests an imbalance of under 0.2 electron followed the gradient poorly."]}, "run_times": {"this_property": ["r²SCAN single point with electric field gradients (10 atoms, 6×6×6 k-mesh): 12 s on 4 vCPUs (Intel Xeon).", "r²SCAN single point (10 atoms, 6×6×6 k-mesh): 13 s on 4 vCPUs (Intel Xeon).", "Together these used 1.7 vCPU-minutes."]}}